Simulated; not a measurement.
{"title": "Diffusion of Pt through NbSi₂, as an interstitial", "series": ["Guests in NbSi₂, between the sites", "Pt in silicides, between the sites"], "method": "Plane-wave PAW DFT in our DFT code, in a neutral periodic cell of the ideal crystal, of fixed size, at 0 K, with no zero-point energy or spin–orbit coupling. The learned potential PET-OMat-S 1.0 proposed starting structures, and gives none of the values. r²SCAN relaxed them with quicker settings: a 2×2×2 k-mesh, a smearing of 0.2 eV, coarser grids, larger cores for a host's late metals, and plane waves that fade out around 390 eV. r²SCAN's energies are single points at those structures, on a 5×5×5 mesh (interpolated from a coarser one) with that cutoff at 570 eV and a search for lower electronic and magnetic states, and are extrapolated from a smearing of 0.1 eV to none. PBEsol, RPBE and optB86b-vdW gave single points on the coarse mesh, with spin only where r²SCAN has moments and with those structures stretched to each one's own lattice, and take r²SCAN's correction for the mesh.", "search": "The potential found 12 forms and tried 47 paths between them. r²SCAN then made 14 relaxations, screened the saddles that could matter by single points, and made 8 climbing-image elastic bands, from bent starts. No saddle's vibrations were calculated. The search lets the guest push out a host atom that stays near, but adds no other defect to the ideal crystal. This is diffusion through the perfect lattice, while in a real film grain boundaries are often much faster.", "definitions": "The migration barrier is the highest saddle of the lowest path found on which the guest can travel without end, over the defect's lowest form. The highest saddle over the guest's own element is the solution energy plus the barrier. The guest comes from face-centred cubic Pt. A relaxation volume is by how much the defect would swell the crystal at a fixed shape (which the bulk modulus also assumes), and directions are on the conventional cell's three axes.", "known_errors": "Interstitials' barriers in compounds haven't been checked against measurements. In tests, a final mesh 1.6 times as dense moved 9 barriers by 0.01 eV on average (0.4% of their size, and 0.03 eV at most), and 21 vacancies' formation energies by 0.03 eV on average (1.4% of their size, and 0.13 eV at most). Cells of twice the size moved 14 barriers by 0.09 eV on average (3.0% of their size, and 0.39 eV at most), and 12 vacancies' formation energies by 0.07 eV on average (2.3% of their size, and 0.29 eV at most). VASP in our DFT code's place moved 7 barriers by 0.01 eV on average (0.3% of their size, and 0.02 eV at most), and 4 vacancies' formation energies by 0.01 eV on average (0.3% of their size, and 0.02 eV at most). The search can miss a lower path or form. Of 53 routes that a test searched again, twice as hard and with other potentials, 4 ended with a saddle or a resting form over 0.1 eV lower, and 2 with one that much higher, by up to 23% of the barrier. ", "host": {"name": "NbSi₂", "structure": "CrSi₂ type", "space_group": "P6_222 (180)", "r²SCAN lattice constants, Å": [4.795, 4.795, 6.582], "r²SCAN bulk modulus, GPa": 185, "supercell": "162 sites, at least 13.16 Å from their images", "formation energy, eV per atom": {"r²SCAN": -0.53, "PBEsol": -0.66, "RPBE": -0.53, "optB86b-vdW": -0.53}, "r²SCAN mean Bader charges, e": {"Nb": 0.9, "Si": -0.45}, "r²SCAN chemical potentials, in eV from the pure elements'": {"Nb-rich": {"Nb": 0.0, "Si": -0.8}, "Si-rich": {"Nb": -1.6, "Si": 0.0}}}, "values": {"migration barrier, eV": {"r²SCAN": 1.69, "PBEsol": 1.52, "RPBE": 1.52, "optB86b-vdW": 1.55}, "solution energy, eV": {"r²SCAN": 2.15, "PBEsol": 2.41, "RPBE": 2.19, "optB86b-vdW": 2.22}, "highest saddle over the guest's own element, eV": {"r²SCAN": 3.84, "PBEsol": 3.93, "RPBE": 3.71, "optB86b-vdW": 3.77}, "directions": "That barrier is for travel along [1 0 0] or any equivalent.", "migration barrier in all three dimensions, eV": {"r²SCAN": 2.02, "PBEsol": 1.95, "RPBE": 1.87, "optB86b-vdW": 1.89}, "agreement": "r²SCAN, PBEsol, RPBE and optB86b-vdW put the migration barrier from 1.52 to 1.69 eV, a spread of 10% of r²SCAN's value."}, "rates": {"about": "Each is log₁₀ of a rate in s⁻¹, as ν exp(−E/kT) with that functional's energy. ν is 2.7 THz, the frequency in a sine-shaped well of the limiting hop's r²SCAN height, length and mass. That leaves out the entropy and the number of equivalent hops, which can add two or more decades, and an error of 0.1 eV is 0.75 decades at 400 °C.", "one interstitial's passages over the highest saddle": {"100 °C": {"r²SCAN": -10.4, "PBEsol": -8.1, "RPBE": -8.1, "optB86b-vdW": -8.5}, "400 °C": {"r²SCAN": -0.2, "PBEsol": 1.0, "RPBE": 1.1, "optB86b-vdW": 0.8}, "800 °C": {"r²SCAN": 4.5, "PBEsol": 5.3, "RPBE": 5.3, "optB86b-vdW": 5.2}}}, "the lowest form, in r²SCAN": {"form": "The guest lies off the sites, 1.71 Å from the nearest.", "guest's nearest atoms' distances, Å": {"Si": [2.23, 2.23, 2.23, 2.23], "Nb": [2.75, 2.75, 2.75, 2.75]}, "guest's Bader charge, e": -2.94, "guest's Bader volume, Å³": 22.5, "guest's moment, μB": 0.0, "relaxation volume, Å³": 26.3, "atoms around the guest (x y z from it, Å)": "Si 1.37 -1.10 -1.37; Si -1.37 1.10 -1.37; Si -1.36 -1.10 1.37; Si 1.36 1.10 1.38; Nb 1.20 -2.19 1.14; Nb -1.20 2.19 1.14; Nb 1.20 2.19 -1.14; Nb -1.21 -2.19 -1.15"}, "the highest saddle, in r²SCAN": {"on a hop in which": "the guest moves 2.4 Å", "guest's nearest atoms' distances, Å": {"Si": [2.23, 2.32, 2.41, 2.63], "Nb": [2.62, 2.68, 2.86]}, "guest's moment, μB": 0.0, "relaxation volume, Å³": 22.3, "atoms around the guest (x y z from it, Å)": "Si 1.30 -1.14 1.40; Si -1.32 0.26 -1.90; Si 0.18 2.34 0.54; Nb -2.38 0.98 0.52; Si 1.37 1.52 -1.66; Nb 1.51 -1.26 -1.82; Nb 2.65 0.92 0.53; Si -2.18 -1.89 0.46; Nb -0.99 -1.14 2.68; Si -0.98 1.58 2.67; Si -1.06 -2.59 -1.71; Si 1.35 0.49 2.95; Nb 0.21 -3.28 0.48"}, "path": {"about": "Energies here are r²SCAN's with the quicker settings, over form A, which is the lowest with the final ones. These hops can be repeated without end, and each round advances the guest by 4.79 Å along [1 0 0] on average.", "forms": {"A": {"energy, eV": 0.0, "form": "The guest lies off the sites, 1.71 Å from the nearest."}, "B": {"energy, eV": 0.21, "form": "The guest lies off the sites, 1.79 Å from the nearest."}}, "hops": [{"from": "A", "to": "B", "in which": "the guest moves 2.4 Å", "top, eV": 1.74}, {"from": "B", "to": "A", "in which": "the guest moves 2.4 Å", "top, eV": 1.74}]}, "run_times": ["r²SCAN relaxation of the perfect supercell, in our DFT code (162 atoms): 75 s on 16 vCPUs (AMD EPYC).", "r²SCAN single points at the full cutoff, on the fine mesh with a search for lower electronic states, and on the coarse mesh, in our DFT code, 4 runs (162 to 163 atoms): 45 to 51 s each on one H100.", "single points in PBEsol, RPBE, optB86b-vdW, in our DFT code, 2 runs (162 to 163 atoms): 13 to 48 s each on one H100.", "relaxations of a reference crystal or molecule in each functional, in our DFT code, 8 runs (1 to 9 atoms): 7 to 84 s each on 8 vCPUs (AMD EPYC, AMD EPYC 9755, Intel Xeon Platinum 8375C).", "a search for forms and paths with the learned potential PET-OMat-S 1.0, which only proposes structures (163 atoms): 1,050 s on 8 vCPUs (Intel Xeon).", "a stretch of the search for the lowest path, which is many r²SCAN relaxations and elastic bands, in our DFT code (163 atoms): 251 s on one H100."]}